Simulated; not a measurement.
{"material": "R-3m NaInSe₂(10-14) on Fm-3m Na₂S(111)", "family": "junctions of semiconductors and insulators", "design": {"substrate": "Na2S", "film": "NaInSe2", "fit": 1}, "method": "One abrupt interface between two stoichiometric slabs in vacuum, at 0 K, with the film strained to the substrate. Indices are on the axes of each space group's standard setting. Each crystal was relaxed beforehand in r²SCAN+rVV10 in VASP. The learned potential PET-MAD ranked its faces and endings, and with D3 chose the arrangement, and but for magnetic metals and some other magnets set the film's thinning and inner displacements and each slab's far face, which DFT holds as they are. r²SCAN+rVV10 in our DFT code (PAW, 480 eV, dipole correction) relaxed up to 6 Å on each side of the interface, and the same atoms of each slab alone, for up to three pairs of endings. The values are those of the pair with the highest work of separation less the cost of its two cuts, which is the potential's less what the bare slabs gain in DFT. Band edges are those of the unstrained bulk crystals in HSE06, plus any spin–orbit shift from r²SCAN in VASP, lined up by the atoms' potentials in each slab's middle, and followed to the interface along any field there.", "check_against_measurements": {"summary": "The valence offsets were compared with published measurements on 103 pairs, whatever face was measured, and the conduction offsets on 40, many of them derived from measured gaps. They were 0.91 and 0.93 eV off (root mean square). Half of the valence offsets were within 0.38 eV, but 19 missed by over 1 eV, and the worst by 3.9 eV. Sorted afterwards, those with a face that is said to be made neutral by a partly filled plane, or with a warning of a field, did no better than predicting no change, and those with a gap of over 6 eV were about 1.2 eV off. The work and the dipole are unchecked. About a fifth of the library was added after this comparison: most of its magnets, ordered alloys and semimetals, every crystal of over 24 atoms, and those with Pr, Nd or a noble gas.", "properties": {"valence offset": {"bar": "missed, with a mean error in a change of 0.92 eV, against a bar of 0.35 and 1.76 for predicting no change", "least_change_taken_as_resolved": "0.95 eV"}, "conduction offset": {"bar": "missed, with a mean error in a change of 0.70 eV, against a bar of 0.35 and 1.42 for predicting no change", "least_change_taken_as_resolved": "0.95 eV"}}}, "known_limit": "Our DFT code often warns that a k-mesh, which is shifted off Γ, lacks the crystal's symmetry. For 107 bulk crystals with that warning, the HSE06 gaps were within 0.1 eV of VASP's. Its effect on the slabs is untested.", "warnings": ["Nothing tests how far the two crystals would react in time, or whether this interface could be grown. Other faces, endings or oxygen contents can give very different values."], "substrate": {"formula": "Na2S", "space_group": "Fm-3m", "lattice_lengths_A": [6.476, 6.476, 6.476], "face": "(111)", "cells_in_the_ending": 1, "outer_planes_before_relaxing": "Na, S at 0.9 Å, Na at 1.9 Å", "on_the_relaxed_bare_face": "each element's outermost atom lies at a depth of 0.0 Å for Na and 0.8 Å for S", "hse06_gap_eV": 3.59, "r2scan_rvv10_gap_without_spin_orbit_coupling_eV": 3.07, "spin_orbit_coupling_included": false, "bare_ionisation_energy_eV": 4.67, "bare_electron_affinity_eV": 1.08}, "film": {"formula": "NaInSe2", "space_group": "R-3m", "lattice_lengths_A": [3.979, 3.979, 20.692], "face": "(10-14)", "cells_in_the_ending": 1, "outer_planes_before_relaxing": "NaInSe₂, NaInSe₂ at 3.0 Å", "on_the_relaxed_bare_face": "each element's outermost atom lies at a depth of 0.0 Å for Se, 0.2 Å for Na and 0.5 Å for In", "note": "The lattice lengths are the unstrained crystal's, and the bare levels the strained film's.", "hse06_gap_eV": 1.78, "r2scan_rvv10_gap_without_spin_orbit_coupling_eV": 1.46, "spin_orbit_coupling_included": true, "bare_ionisation_energy_eV": 5.64, "bare_electron_affinity_eV": 3.86}, "fit": "4 cells of NaInSe₂(10-14) on 7 of Na₂S(111), with [1-210] along [1-21], in 127.1 Å² and 233 atoms; the film is strained by −0.4% and −3.3% in the plane and +1.3% along its normal", "values": {"valence_offset_eV": -0.23, "conduction_offset_eV": -2.03, "work_of_separation_J_per_m2": 0.37, "shortest_distance_across_A": 2.86, "interface_dipole_eV": 0.74, "alignment": "staggered (type II), with the lower conduction edge in NaInSe₂ and the higher valence edge in Na₂S"}, "standard_errors": {}, "definitions": {"valence_offset_eV": "The film's valence edge less the substrate's.", "conduction_offset_eV": "The film's conduction edge less the substrate's.", "work_of_separation_J_per_m2": "The energy to part the interface into two relaxed slabs, with the film still strained.", "shortest_distance_across_A": "The shortest distance between an atom of the substrate and one of the film.", "interface_dipole_eV": "How far joining raises the film's levels against the substrate's, from where a common vacuum level puts them."}, "search": ["the learned potential PET-MAD, with D3's dispersion, relaxed 32 placings, and has a work of separation of 0.49 J/m² for this one", "Na₂S ends, before relaxing and in one cell of its face, in Na, S at 0.9 Å, Na at 1.9 Å", "NaInSe₂ ends, before relaxing and in one cell of its face, in NaInSe₂, NaInSe₂ at 3.0 Å"], "other_endings": [], "bonding": "shortest distance across 2.86 Å (Se–Na, the film's atom first); contacts within 1.17 times their covalent radii and 0.7 Å of both atoms' shortest: Se–Na 5.5 per nm² at 2.86–3.27 Å, Na–S 1.6 per nm² at 2.87–2.88 Å, Na–Na 4.7 per nm² at 3.26–3.40 Å, In–Na 1.6 per nm² at 3.47–3.60 Å", "structure": {"cell_A": [[0.0, 7.931, 0.0], [-16.027, -3.966, 0.0], [0.0, 0.0, 53.76]], "symbols": "Na S Na Na S Na Na S Na Na S Na Na S Na Na S Na Na S Na Na S Na Na S Na Na S Na Na S Na Na S Na Na S Na Na S Na Na S Na Na S Na Na S Na Na S Na Na S Na Na S Na Na S Na Na S Na Na S Na Na S Na Na S Na Na S Na Na S Na Na S Na Na S Na Na S Na Na S Na Na S Na Na S Na Na S Na Na S Na Se Na In Se Se Na In Se Se Na In Se Se Na In Se Se Na In Se Se Na In Se Se Na In Se Se Na In Se Se Na In Se Se Na In Se Se Na In Se Se Na In Se Se Na In Se Se Na In Se Se Na In Se Se Na In Se Se Na In Se Se Na In Se Se Na In Se Se Na In Se Se Na In Se Se Na In Se Se Na In Se Se Na In Se Se Na In Se Se Na In Se Se Na In Se Se Na In Se Se Na In Se Se Na In Se Se Na In Se Se Na In Se", "substrate_atoms": 105, "positions_from_the_learned_potential_A": [[-11.44, 1.32, 6.84], [-13.73, 2.65, 7.7], [-16.02, -3.96, 8.67], [-13.74, 2.64, 10.53], [-16.03, -3.97, 11.46], [-11.45, 1.32, 12.39], [-16.03, -3.97, 14.26], [-11.45, 1.32, 15.2], [-13.74, 2.64, 16.13], [-11.45, 1.32, 18.0], [-13.72, 2.63, 18.91], [-16.0, -3.96, 19.83], [-13.72, 2.63, 21.74], [-13.78, 0.01, 22.79], [-11.4, 1.38, 23.61], [-6.86, 1.32, 6.84], [-9.15, 2.65, 7.7], [-11.44, 3.97, 8.67], [-9.16, 2.64, 10.53], [-11.45, 3.97, 11.46], [-6.87, 1.32, 12.39], [-11.45, 3.97, 14.26], [-6.87, 1.32, 15.2], [-9.16, 2.64, 16.13], [-6.87, 1.32, 18.0], [-9.14, 2.66, 18.91], [-11.44, 3.97, 19.87], [-9.15, 2.65, 21.74], [-9.19, -0.01, 22.53], [-6.96, 1.31, 23.49], [-9.15, 5.29, 6.84], [-11.44, -1.32, 7.7], [-13.73, 0.01, 8.67], [-11.45, -1.33, 10.53], [-13.74, 0.0, 11.46], [-9.16, 5.29, 12.39], [-13.74, 0.0, 14.26], [-9.16, 5.29, 15.2], [-11.45, -1.32, 16.13], [-9.16, 5.29, 18.0], [-11.47, -1.32, 18.91], [-13.75, -0.0, 19.91], [-11.46, -1.3, 21.74], [-11.42, 3.96, 22.63], [-9.16, 5.35, 23.5], [-2.28, 1.32, 6.84], [-4.57, 2.65, 7.7], [-6.86, 3.97, 8.67], [-4.59, 2.64, 10.53], [-6.87, 3.97, 11.46], [-2.29, 1.32, 12.39], [-6.87, 3.97, 14.26], [-2.29, 1.32, 15.2], [-4.58, 2.64, 16.13], [-2.29, 1.32, 18.0], [-4.58, 2.65, 18.91], [-6.85, 3.96, 19.91], [-4.57, 2.65, 21.76], [-4.59, 0.03, 22.62], [-2.26, 1.39, 23.58], [-4.57, 5.29, 6.84], [-6.86, -1.32, 7.7], [-9.15, 0.01, 8.67], [-6.87, -1.33, 10.53], [-9.16, -0.0, 11.46], [-4.58, 5.29, 12.39], [-9.16, -0.0, 14.26], [-4.58, 5.29, 15.2], [-6.87, -1.32, 16.13], [-4.58, 5.29, 18.0], [-6.87, -1.34, 18.91], [-9.17, -0.01, 19.82], [-6.86, -1.32, 21.72], [-6.81, 3.98, 22.76], [-4.49, 5.38, 23.52], [-13.73, -2.64, 6.84], [-16.02, -1.32, 7.7], [-2.28, 3.97, 8.67], [-0.01, 2.64, 10.53], [-2.29, 3.97, 11.46], [-13.74, -2.64, 12.39], [-2.29, 3.97, 14.26], [-13.74, -2.64, 15.2], [-0.0, 2.64, 16.13], [-13.74, -2.64, 18.0], [-16.02, -1.31, 18.91], [-2.29, 3.97, 19.86], [-0.02, 2.65, 21.76], [-15.99, -3.95, 22.55], [-13.68, -2.67, 23.53], [-16.02, 1.32, 6.84], [-2.28, 6.61, 7.7], [-4.57, 0.01, 8.67], [-2.3, 6.61, 10.53], [-4.58, -0.0, 11.46], [0.0, 5.29, 12.39], [-4.58, -0.0, 14.26], [-0.0, 5.29, 15.2], [-2.29, 6.61, 16.13], [-0.0, 5.29, 18.0], [-2.29, 6.62, 18.89], [-4.59, 0.01, 19.85], [-2.29, 6.67, 21.67], [-2.31, 3.99, 22.61], [-0.13, 5.4, 23.46], [-9.36, 3.73, 46.92], [-11.53, -2.22, 46.69], [-7.64, 5.71, 46.4], [-13.73, -0.24, 46.56], [-7.52, 5.71, 43.73], [-9.64, 3.73, 43.85], [-13.61, 3.73, 43.78], [-11.75, -2.22, 43.67], [-13.64, 3.74, 40.97], [-7.75, 5.7, 40.87], [-11.76, -2.22, 40.87], [-9.88, -0.26, 40.76], [-11.79, -2.21, 38.07], [-13.92, 3.72, 37.96], [-9.91, 3.72, 37.96], [-8.03, 5.69, 37.86], [-9.95, 3.74, 35.16], [-12.07, -2.23, 35.06], [-8.06, 5.71, 35.05], [-14.2, -0.26, 34.95], [-8.1, 5.72, 32.25], [-10.22, 3.72, 32.15], [-14.23, 3.72, 32.15], [-12.35, -2.24, 32.04], [-14.24, 3.72, 29.33], [-8.33, 5.68, 29.25], [-12.39, -2.22, 29.25], [-10.45, -0.25, 29.27], [-12.27, -2.22, 26.4], [-14.48, 3.69, 26.43], [-10.38, 3.71, 26.6], [-8.59, 5.69, 26.27], [-1.35, 3.73, 46.92], [-3.52, 5.71, 46.69], [-15.66, 1.75, 46.4], [-5.71, -0.24, 46.56], [-15.53, 1.75, 43.73], [-1.63, 3.73, 43.85], [-5.6, 3.73, 43.78], [-3.73, 5.71, 43.67], [-5.63, 3.74, 40.97], [-15.77, 1.74, 40.87], [-3.75, 5.71, 40.87], [-1.86, -0.26, 40.76], [-3.78, 5.72, 38.07], [-5.91, 3.72, 37.96], [-1.9, 3.72, 37.96], [-0.02, 5.69, 37.86], [-1.93, 3.74, 35.16], [-4.06, 5.7, 35.06], [-0.05, 5.71, 35.05], [-6.18, -0.26, 34.95], [-0.08, 5.72, 32.25], [-2.21, 3.72, 32.15], [-6.22, 3.72, 32.15], [-4.34, 5.69, 32.04], [-6.22, 3.72, 29.3], [-0.31, 5.68, 29.25], [-4.37, 5.68, 29.28], [-2.46, -0.25, 29.27], [-4.23, 5.69, 26.43], [-6.46, 3.76, 25.76], [-2.33, 3.7, 26.57], [-0.55, 5.68, 26.27], [-9.36, -0.24, 46.92], [-11.53, 1.75, 46.69], [-7.64, 1.75, 46.4], [-13.73, 3.73, 46.56], [-7.52, 1.75, 43.73], [-9.64, -0.24, 43.85], [-13.61, -0.24, 43.78], [-11.75, 1.75, 43.67], [-13.64, -0.23, 40.97], [-7.75, 1.74, 40.87], [-11.76, 1.74, 40.87], [-9.88, 3.71, 40.76], [-11.79, 1.75, 38.07], [-13.92, -0.24, 37.96], [-9.91, -0.24, 37.96], [-8.03, 1.72, 37.86], [-9.95, -0.23, 35.16], [-12.07, 1.74, 35.06], [-8.06, 1.74, 35.05], [-14.2, 3.71, 34.95], [-8.1, 1.75, 32.25], [-10.22, -0.24, 32.15], [-14.23, -0.24, 32.15], [-12.35, 1.72, 32.04], [-14.23, -0.25, 29.31], [-8.32, 1.75, 29.16], [-12.38, 1.72, 29.28], [-10.48, 3.71, 29.26], [-12.26, 1.74, 26.44], [-14.33, -0.19, 25.69], [-10.33, -0.26, 26.63], [-8.61, 1.73, 26.1], [-1.35, -0.24, 46.92], [-3.52, 1.75, 46.69], [-15.66, -2.22, 46.4], [-5.71, 3.73, 46.56], [-15.53, -2.22, 43.73], [-1.63, -0.24, 43.85], [-5.6, -0.24, 43.78], [-3.73, 1.75, 43.67], [-5.63, -0.23, 40.97], [-15.77, -2.23, 40.87], [-3.75, 1.74, 40.87], [-1.86, 3.71, 40.76], [-3.78, 1.75, 38.07], [-5.91, -0.24, 37.96], [-1.9, -0.24, 37.96], [-0.02, 1.72, 37.86], [-1.93, -0.23, 35.16], [-4.06, 1.74, 35.06], [-0.05, 1.74, 35.05], [-6.18, 3.71, 34.95], [-0.08, 1.75, 32.25], [-2.21, -0.24, 32.15], [-6.22, -0.24, 32.15], [-4.34, 1.72, 32.04], [-6.22, -0.25, 29.33], [-0.31, 1.75, 29.16], [-4.37, 1.75, 29.24], [-2.45, 3.7, 29.25], [-4.26, 1.74, 26.39], [-6.4, -0.29, 26.42], [-2.34, -0.26, 26.64], [-0.6, 1.73, 26.08]], "relaxed_positions_A": [[-11.44, 1.32, 6.84], [-13.73, 2.65, 7.7], [-16.02, -3.96, 8.67], [-13.74, 2.64, 10.53], [-16.03, -3.97, 11.46], [-11.45, 1.32, 12.39], [-16.03, -3.97, 14.26], [-11.45, 1.32, 15.2], [-13.74, 2.64, 16.13], [-11.45, 1.32, 18.0], [-13.72, 2.63, 18.93], [-16.01, -3.96, 19.84], [-13.71, 2.63, 21.74], [-13.78, 0.0, 22.82], [-11.4, 1.36, 23.6], [-6.86, 1.32, 6.84], [-9.15, 2.65, 7.7], [-11.44, 3.97, 8.67], [-9.16, 2.64, 10.53], [-11.45, 3.97, 11.46], [-6.87, 1.32, 12.39], [-11.45, 3.97, 14.26], [-6.87, 1.32, 15.2], [-9.16, 2.64, 16.13], [-6.87, 1.32, 18.0], [-9.14, 2.66, 18.93], [-11.44, 3.97, 19.88], [-9.16, 2.65, 21.73], [-9.2, -0.01, 22.56], [-6.98, 1.29, 23.48], [-9.15, 5.29, 6.84], [-11.44, -1.32, 7.7], [-13.73, 0.01, 8.67], [-11.45, -1.33, 10.53], [-13.74, 0.0, 11.46], [-9.16, 5.29, 12.39], [-13.74, 0.0, 14.26], [-9.16, 5.29, 15.2], [-11.45, -1.32, 16.13], [-9.16, 5.29, 18.0], [-11.47, -1.32, 18.93], [-13.75, -0.0, 19.9], [-11.47, -1.31, 21.74], [-11.41, 3.96, 22.68], [-9.16, 5.35, 23.51], [-2.28, 1.32, 6.84], [-4.57, 2.65, 7.7], [-6.86, 3.97, 8.67], [-4.59, 2.64, 10.53], [-6.87, 3.97, 11.46], [-2.29, 1.32, 12.39], [-6.87, 3.97, 14.26], [-2.29, 1.32, 15.2], [-4.58, 2.64, 16.13], [-2.29, 1.32, 18.0], [-4.58, 2.65, 18.94], [-6.85, 3.96, 19.9], [-4.57, 2.65, 21.77], [-4.6, 0.03, 22.67], [-2.25, 1.37, 23.6], [-4.57, 5.29, 6.84], [-6.86, -1.32, 7.7], [-9.15, 0.01, 8.67], [-6.87, -1.33, 10.53], [-9.16, 0.0, 11.46], [-4.58, 5.29, 12.39], [-9.16, 0.0, 14.26], [-4.58, 5.29, 15.2], [-6.87, -1.32, 16.13], [-4.58, 5.29, 18.0], [-6.87, -1.33, 18.93], [-9.17, -0.0, 19.83], [-6.87, -1.32, 21.72], [-6.81, 3.97, 22.78], [-4.49, 5.39, 23.53], [-13.73, -2.64, 6.84], [-16.02, -1.32, 7.7], [-2.28, 3.97, 8.67], [-0.01, 2.64, 10.53], [-2.29, 3.97, 11.46], [-13.74, -2.64, 12.39], [-2.29, 3.97, 14.26], [-13.74, -2.64, 15.2], [0.0, 2.64, 16.13], [-13.74, -2.64, 18.0], [-16.03, -1.31, 18.93], [-2.3, 3.97, 19.88], [-0.02, 2.65, 21.76], [-15.98, -3.95, 22.59], [-13.68, -2.68, 23.51], [-16.02, 1.32, 6.84], [-2.28, 6.61, 7.7], [-4.57, 0.01, 8.67], [-2.3, 6.61, 10.53], [-4.58, 0.0, 11.46], [0.0, 5.29, 12.39], [-4.58, 0.0, 14.26], [0.0, 5.29, 15.2], [-2.29, 6.61, 16.13], [0.0, 5.29, 18.0], [-2.29, 6.62, 18.92], [-4.59, 0.01, 19.87], [-2.3, 6.68, 21.69], [-2.31, 3.98, 22.68], [-0.13, 5.4, 23.47], [-9.33, 3.73, 46.95], [-11.5, -2.22, 46.73], [-7.61, 5.71, 46.43], [-13.69, -0.24, 46.59], [-7.48, 5.71, 43.77], [-9.61, 3.72, 43.89], [-13.57, 3.72, 43.82], [-11.71, -2.22, 43.7], [-13.6, 3.73, 41.01], [-7.72, 5.7, 40.9], [-11.72, -2.23, 40.9], [-9.84, -0.26, 40.8], [-11.76, -2.22, 38.1], [-13.88, 3.72, 38.0], [-9.88, 3.72, 38.0], [-7.99, 5.69, 37.89], [-9.91, 3.73, 35.2], [-12.04, -2.23, 35.09], [-8.03, 5.7, 35.09], [-14.16, -0.26, 34.99], [-8.06, 5.72, 32.29], [-10.19, 3.72, 32.19], [-14.19, 3.72, 32.18], [-12.31, -2.25, 32.08], [-14.24, 3.71, 29.36], [-8.32, 5.68, 29.26], [-12.38, -2.23, 29.27], [-10.44, -0.25, 29.29], [-12.28, -2.23, 26.44], [-14.5, 3.68, 26.41], [-10.4, 3.71, 26.59], [-8.6, 5.69, 26.3], [-1.32, 3.73, 46.95], [-3.48, 5.71, 46.73], [-15.62, 1.74, 46.43], [-5.68, -0.24, 46.59], [-15.5, 1.74, 43.77], [-1.59, 3.72, 43.89], [-5.56, 3.72, 43.82], [-3.7, 5.71, 43.7], [-5.59, 3.73, 41.01], [-15.73, 1.73, 40.9], [-3.71, 5.7, 40.9], [-1.83, -0.26, 40.8], [-3.74, 5.72, 38.1], [-5.87, 3.72, 38.0], [-1.86, 3.72, 38.0], [0.02, 5.69, 37.89], [-1.9, 3.73, 35.2], [-4.02, 5.7, 35.09], [-0.01, 5.7, 35.09], [-6.15, -0.26, 34.99], [-0.05, 5.72, 32.29], [-2.17, 3.72, 32.19], [-6.18, 3.72, 32.18], [-4.3, 5.69, 32.08], [-6.22, 3.72, 29.37], [-0.3, 5.68, 29.25], [-4.36, 5.67, 29.3], [-2.45, -0.25, 29.29], [-4.25, 5.68, 26.46], [-6.48, 3.76, 25.64], [-2.34, 3.7, 26.57], [-0.57, 5.68, 26.29], [-9.33, -0.24, 46.95], [-11.5, 1.74, 46.73], [-7.61, 1.74, 46.43], [-13.69, 3.73, 46.59], [-7.48, 1.74, 43.77], [-9.61, -0.24, 43.89], [-13.57, -0.24, 43.82], [-11.71, 1.74, 43.7], [-13.6, -0.23, 41.01], [-7.72, 1.73, 40.9], [-11.72, 1.74, 40.9], [-9.84, 3.7, 40.8], [-11.76, 1.75, 38.1], [-13.88, -0.25, 38.0], [-9.88, -0.25, 38.0], [-7.99, 1.72, 37.89], [-9.91, -0.23, 35.2], [-12.04, 1.73, 35.09], [-8.03, 1.74, 35.09], [-14.16, 3.7, 34.99], [-8.06, 1.75, 32.29], [-10.19, -0.25, 32.19], [-14.19, -0.25, 32.18], [-12.31, 1.72, 32.08], [-14.22, -0.25, 29.36], [-8.31, 1.75, 29.16], [-12.37, 1.72, 29.3], [-10.47, 3.71, 29.27], [-12.27, 1.73, 26.47], [-14.34, -0.2, 25.63], [-10.33, -0.26, 26.64], [-8.61, 1.73, 26.15], [-1.32, -0.24, 46.95], [-3.48, 1.74, 46.73], [-15.62, -2.22, 46.43], [-5.68, 3.73, 46.59], [-15.5, -2.22, 43.77], [-1.59, -0.24, 43.89], [-5.56, -0.24, 43.82], [-3.7, 1.74, 43.7], [-5.59, -0.23, 41.01], [-15.73, -2.23, 40.9], [-3.71, 1.74, 40.9], [-1.83, 3.7, 40.8], [-3.74, 1.75, 38.1], [-5.87, -0.25, 38.0], [-1.86, -0.25, 38.0], [0.02, 1.72, 37.89], [-1.9, -0.23, 35.2], [-4.02, 1.73, 35.09], [-0.01, 1.74, 35.09], [-6.15, 3.7, 34.99], [-0.05, 1.75, 32.29], [-2.17, -0.25, 32.19], [-6.18, -0.25, 32.18], [-4.3, 1.72, 32.08], [-6.21, -0.26, 29.36], [-0.3, 1.75, 29.16], [-4.36, 1.75, 29.26], [-2.44, 3.71, 29.27], [-4.28, 1.73, 26.44], [-6.41, -0.29, 26.41], [-2.36, -0.27, 26.65], [-0.61, 1.73, 26.13]], "largest_force_eV_per_A": 0.049}, "run_times": ["structure search with the learned potential PET-MAD and D3 (233 atoms): 356 s on 16 vCPUs (AMD EPYC).", "r²SCAN+rVV10 potentials and edges of a bulk crystal in our DFT code, 2 runs (3 to 4 atoms): 4 to 10 s each on 16 vCPUs (AMD EPYC).", "HSE06 band edges of a bulk crystal in our DFT code, 2 runs (3 to 4 atoms): 6 to 7 s each on 16 vCPUs (AMD EPYC).", "r²SCAN+rVV10 relaxation of a slab in our DFT code, 3 runs (105 to 233 atoms): 81 to 1,013 s each on 16 vCPUs (AMD EPYC, Intel Xeon).", "r²SCAN+rVV10 single point of a slab in our DFT code (233 atoms): 504 s on 60 vCPUs (Intel Xeon).", "r²SCAN+rVV10 single point of a slab in our DFT code, 2 runs (105 to 128 atoms): 140 to 182 s each on 16 vCPUs (Intel Xeon)."]}